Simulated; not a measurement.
{"material": "Fm-3m LiI(110) on R-3c Ba₃W₂O₉(01-12)", "family": "junctions of semiconductors and insulators", "design": {"substrate": "Ba3W2O9", "film": "LiI", "fit": 1}, "method": "One abrupt interface between two stoichiometric slabs in vacuum, at 0 K, with the film strained to the substrate. Indices are on the axes of each space group's standard setting. Each crystal was relaxed beforehand in r²SCAN+rVV10 in VASP. The learned potential PET-MAD ranked its faces and endings, and with D3 chose the arrangement, and but for magnetic metals and some other magnets set the film's thinning and inner displacements and each slab's far face, which DFT holds as they are. r²SCAN+rVV10 in our DFT code (PAW, 480 eV, dipole correction) relaxed up to 6 Å on each side of the interface, and the same atoms of each slab alone, for up to three pairs of endings. The values are those of the pair with the highest work of separation less the cost of its two cuts, which is the potential's less what the bare slabs gain in DFT. Band edges are those of the unstrained bulk crystals in HSE06, plus any spin–orbit shift from r²SCAN in VASP, lined up by the atoms' potentials in each slab's middle, and followed to the interface along any field there.", "check_against_measurements": {"summary": "The valence offsets were compared with published measurements on 103 pairs, whatever face was measured, and the conduction offsets on 40, many of them derived from measured gaps. They were 0.91 and 0.93 eV off (root mean square). Half of the valence offsets were within 0.38 eV, but 19 missed by over 1 eV, and the worst by 3.9 eV. Sorted afterwards, those with a face that is said to be made neutral by a partly filled plane, or with a warning of a field, did no better than predicting no change, and those with a gap of over 6 eV were about 1.2 eV off. The work and the dipole are unchecked. About a fifth of the library was added after this comparison: most of its magnets, ordered alloys and semimetals, every crystal of over 24 atoms, and those with Pr, Nd or a noble gas.", "properties": {"valence offset": {"bar": "missed, with a mean error in a change of 0.92 eV, against a bar of 0.35 and 1.76 for predicting no change", "least_change_taken_as_resolved": "0.95 eV"}, "conduction offset": {"bar": "missed, with a mean error in a change of 0.70 eV, against a bar of 0.35 and 1.42 for predicting no change", "least_change_taken_as_resolved": "0.95 eV"}}}, "known_limit": "Our DFT code often warns that a k-mesh, which is shifted off Γ, lacks the crystal's symmetry. For 107 bulk crystals with that warning, the HSE06 gaps were within 0.1 eV of VASP's. Its effect on the slabs is untested.", "warnings": ["Only those faces of Ba₃W₂O₉ that have small cells were tried, so it may have one of lower energy.", "Nothing tests how far the two crystals would react in time, or whether this interface could be grown. Other faces, endings or oxygen contents can give very different values."], "caution": "Some of these results are doubtful; see the notes after them.", "substrate": {"formula": "Ba3W2O9", "space_group": "R-3c", "lattice_lengths_A": [10.1, 10.1, 13.839], "face": "(01-12)", "cells_in_the_ending": 1, "outer_planes_before_relaxing": "O₂, Ba₂O₂ at 0.9 Å, W₂O₂ at 1.6 Å, O₂ at 1.8 Å (the cut goes through a plane of O₄, and leaves it partly filled, with O₂)", "on_the_relaxed_bare_face": "each element's outermost atom lies at a depth of 0.0 Å for O, 1.0 Å for Ba and 1.3 Å for W", "hse06_gap_eV": 4.92, "r2scan_rvv10_gap_without_spin_orbit_coupling_eV": 3.89, "spin_orbit_coupling_included": true, "bare_ionisation_energy_eV": 7.13, "bare_electron_affinity_eV": 2.21}, "film": {"formula": "LiI", "space_group": "Fm-3m", "lattice_lengths_A": [5.97, 5.97, 5.97], "face": "(110)", "cells_in_the_ending": 1, "outer_planes_before_relaxing": "LiI, LiI at 2.1 Å", "on_the_relaxed_bare_face": "each element's outermost atom lies at a depth of 0.0 Å for I and 0.4 Å for Li", "note": "The lattice lengths are the unstrained crystal's, and the bare levels the strained film's.", "hse06_gap_eV": 4.96, "r2scan_rvv10_gap_without_spin_orbit_coupling_eV": 4.96, "spin_orbit_coupling_included": true, "bare_ionisation_energy_eV": 6.26, "bare_electron_affinity_eV": 1.29}, "fit": "3 cells of LiI(110) on 1 of Ba₃W₂O₉(01-12), with [1-1-2] along [01-1-1], in 75.1 Å² and 166 atoms; the film is strained by +1.7% and −2.3% in the plane and +0.3% along its normal", "values": {"valence_offset_eV": 1.74, "conduction_offset_eV": 1.78, "work_of_separation_J_per_m2": 0.73, "shortest_distance_across_A": 1.86, "interface_dipole_eV": 0.86, "alignment": "staggered (type II), with the lower conduction edge in Ba₃W₂O₉ and the higher valence edge in LiI"}, "standard_errors": {}, "definitions": {"valence_offset_eV": "The film's valence edge less the substrate's.", "conduction_offset_eV": "The film's conduction edge less the substrate's.", "work_of_separation_J_per_m2": "The energy to part the interface into two relaxed slabs, with the film still strained.", "shortest_distance_across_A": "The shortest distance between an atom of the substrate and one of the film.", "interface_dipole_eV": "How far joining raises the film's levels against the substrate's, from where a common vacuum level puts them."}, "search": ["the learned potential PET-MAD, with D3's dispersion, relaxed 32 placings, and has a work of separation of 0.76 J/m² for this one", "Ba₃W₂O₉ ends, before relaxing and in one cell of its face, in O₂, Ba₂O₂ at 0.9 Å, W₂O₂ at 1.6 Å, O₂ at 1.8 Å (the cut goes through a plane of O₄, and leaves it partly filled, with O₂)", "LiI ends, before relaxing and in one cell of its face, in LiI, LiI at 2.1 Å"], "other_endings": [], "bonding": "shortest distance across 1.86 Å (Li–O, the film's atom first); contacts within 1.17 times their covalent radii and 0.7 Å of both atoms' shortest: Li–O 4.0 per nm² at 1.86–1.90 Å, I–Ba 5.3 per nm² at 3.44–3.86 Å", "structure": {"cell_A": [[7.435, 0.0, 0.0], [0.0, 10.1, 0.0], [0.0, 0.0, 53.76]], "symbols": "O O Ba Ba O O W W O O O O Ba Ba O O O O O O W W O O Ba Ba O O O O Ba Ba O O W W O O O O Ba Ba O O O O O O W W O O Ba Ba O O O O Ba Ba O O W W O O O O Ba Ba O O O O O O W W O O Ba Ba O O O O Ba Ba O O W W O O O O Ba Ba O O O O O O W W O O Ba Ba O O Li I Li I Li I Li I Li I Li I Li I Li I Li I Li I Li I Li I Li I Li I Li I Li I Li I Li I Li I Li I Li I Li I Li I Li I Li I Li I Li I", "substrate_atoms": 112, "positions_from_the_learned_potential_A": [[0.38, 1.06, 6.87], [4.1, 3.99, 6.87], [1.54, 3.4, 7.87], [5.26, 1.65, 7.87], [1.57, 8.51, 7.67], [5.29, 6.64, 7.68], [1.0, 0.01, 8.2], [4.71, 5.04, 8.2], [2.64, 0.84, 8.46], [6.36, 4.21, 8.46], [6.58, 9.45, 8.65], [2.86, 5.7, 8.66], [0.08, 6.86, 9.43], [3.8, 8.3, 9.43], [0.16, 1.53, 9.52], [3.87, 3.52, 9.52], [4.88, 5.76, 10.2], [1.16, 9.39, 10.2], [1.38, 4.23, 10.37], [5.1, 0.82, 10.38], [3.0, 5.03, 10.63], [6.72, 0.03, 10.63], [2.52, 6.69, 11.19], [6.23, 8.46, 11.18], [2.44, 1.63, 11.23], [6.16, 3.42, 11.23], [3.62, 4.26, 12.14], [7.34, 0.79, 12.14], [7.29, 5.86, 12.28], [3.57, 9.29, 12.28], [1.03, 8.43, 13.13], [4.75, 6.72, 13.13], [0.97, 3.41, 13.17], [4.69, 1.64, 13.17], [0.49, 5.05, 13.77], [4.21, 0.0, 13.77], [2.08, 5.88, 14.05], [5.8, 9.27, 14.05], [6.01, 4.31, 14.13], [2.3, 0.74, 14.13], [7.01, 1.72, 14.92], [3.3, 3.33, 14.92], [7.01, 6.52, 14.92], [3.3, 8.63, 14.92], [4.3, 0.74, 15.72], [0.58, 4.31, 15.72], [0.8, 9.27, 15.8], [4.51, 5.88, 15.8], [2.39, 0.0, 16.07], [6.11, 5.05, 16.07], [1.9, 1.64, 16.67], [5.62, 3.41, 16.67], [1.84, 6.72, 16.71], [5.56, 8.43, 16.71], [3.02, 9.29, 17.56], [6.74, 5.86, 17.56], [6.71, 0.81, 17.71], [2.99, 4.24, 17.71], [0.46, 3.38, 18.56], [4.18, 1.67, 18.56], [0.4, 8.46, 18.6], [4.12, 6.69, 18.6], [7.35, 0.0, 19.2], [3.63, 5.05, 19.2], [1.5, 0.83, 19.47], [5.22, 4.22, 19.47], [5.44, 9.36, 19.56], [1.72, 5.79, 19.56], [6.44, 6.77, 20.35], [2.72, 8.38, 20.35], [6.44, 1.47, 20.35], [2.72, 3.58, 20.35], [3.72, 5.79, 21.14], [0.0, 9.36, 21.14], [0.22, 4.22, 21.23], [3.94, 0.83, 21.23], [1.81, 5.05, 21.5], [5.53, 0.0, 21.5], [1.33, 6.69, 22.1], [5.04, 8.46, 22.1], [1.27, 1.67, 22.14], [4.99, 3.38, 22.14], [2.45, 4.24, 22.99], [6.17, 0.82, 22.99], [6.09, 5.84, 23.2], [2.42, 9.27, 23.14], [7.31, 8.47, 24.0], [3.6, 6.7, 24.02], [7.2, 3.43, 24.11], [3.54, 1.64, 24.06], [6.75, 5.08, 24.7], [3.02, 10.09, 24.62], [0.94, 5.86, 24.93], [4.62, 9.28, 24.9], [4.83, 4.33, 25.16], [1.15, 0.73, 24.95], [5.9, 1.78, 25.8], [2.2, 3.28, 25.78], [5.88, 6.57, 25.82], [2.13, 8.62, 25.81], [3.12, 0.71, 26.6], [6.86, 4.37, 26.63], [7.05, 9.34, 26.64], [3.44, 5.94, 26.85], [1.24, 0.05, 26.98], [5.03, 5.07, 27.1], [0.68, 1.68, 27.39], [4.42, 3.52, 27.78], [0.84, 6.68, 27.52], [4.52, 8.53, 27.44], [1.66, 9.26, 28.48], [5.74, 6.05, 28.46], [1.02, 9.1, 46.48], [3.51, 7.41, 46.89], [4.74, 9.11, 44.95], [2.25, 0.69, 44.67], [1.01, 9.11, 42.54], [3.49, 7.41, 42.63], [4.73, 9.1, 40.54], [2.25, 0.68, 40.54], [1.01, 9.1, 38.42], [3.49, 7.41, 38.42], [4.73, 9.1, 36.3], [2.25, 0.68, 36.3], [1.05, 9.11, 34.2], [3.49, 7.4, 34.32], [4.7, 9.23, 32.1], [2.22, 0.76, 32.2], [1.15, 9.3, 30.26], [3.35, 7.33, 30.44], [3.5, 2.37, 46.48], [5.99, 0.68, 46.89], [7.21, 2.38, 44.95], [4.73, 4.06, 44.67], [3.49, 2.37, 42.54], [5.97, 0.68, 42.63], [7.21, 2.36, 40.54], [4.73, 4.05, 40.54], [3.49, 2.36, 38.42], [5.97, 0.68, 38.42], [7.21, 2.36, 36.3], [4.73, 4.05, 36.3], [3.52, 2.35, 34.21], [5.97, 0.67, 34.21], [7.27, 2.38, 31.86], [4.81, 3.96, 32.09], [3.89, 2.81, 29.44], [5.81, 0.66, 29.89], [5.98, 5.73, 46.48], [1.03, 4.04, 46.89], [2.26, 5.74, 44.95], [7.21, 7.42, 44.67], [5.97, 5.74, 42.54], [1.01, 4.05, 42.63], [2.25, 5.73, 40.54], [7.21, 7.41, 40.54], [5.97, 5.73, 38.42], [1.01, 4.05, 38.42], [2.25, 5.73, 36.3], [7.21, 7.41, 36.3], [5.93, 5.77, 34.2], [1.0, 4.05, 34.22], [2.13, 5.48, 32.06], [7.18, 7.44, 32.05], [5.73, 5.86, 30.3], [1.17, 3.98, 29.86]], "relaxed_positions_A": [[0.38, 1.06, 6.87], [4.1, 3.99, 6.87], [1.54, 3.4, 7.87], [5.26, 1.65, 7.87], [1.57, 8.51, 7.67], [5.29, 6.64, 7.68], [1.0, 0.01, 8.2], [4.71, 5.04, 8.2], [2.64, 0.84, 8.46], [6.36, 4.21, 8.46], [6.58, 9.45, 8.65], [2.86, 5.7, 8.66], [0.08, 6.86, 9.43], [3.8, 8.3, 9.43], [0.16, 1.53, 9.52], [3.87, 3.52, 9.52], [4.88, 5.76, 10.2], [1.16, 9.39, 10.2], [1.38, 4.23, 10.37], [5.1, 0.82, 10.38], [3.0, 5.03, 10.63], [6.72, 0.03, 10.63], [2.52, 6.69, 11.19], [6.23, 8.46, 11.18], [2.44, 1.63, 11.23], [6.16, 3.42, 11.23], [3.62, 4.26, 12.14], [7.34, 0.79, 12.14], [7.29, 5.86, 12.28], [3.57, 9.29, 12.28], [1.03, 8.43, 13.13], [4.75, 6.72, 13.13], [0.97, 3.41, 13.17], [4.69, 1.64, 13.17], [0.49, 5.05, 13.77], [4.21, 0.0, 13.77], [2.08, 5.88, 14.05], [5.8, 9.27, 14.05], [6.01, 4.31, 14.13], [2.3, 0.74, 14.13], [7.01, 1.72, 14.92], [3.3, 3.33, 14.92], [7.01, 6.52, 14.92], [3.3, 8.63, 14.92], [4.3, 0.74, 15.72], [0.58, 4.31, 15.72], [0.8, 9.27, 15.8], [4.51, 5.88, 15.8], [2.39, 0.0, 16.07], [6.11, 5.05, 16.07], [1.9, 1.64, 16.67], [5.62, 3.41, 16.67], [1.84, 6.72, 16.71], [5.56, 8.43, 16.71], [3.02, 9.29, 17.56], [6.74, 5.86, 17.56], [6.71, 0.81, 17.71], [2.99, 4.24, 17.71], [0.46, 3.38, 18.56], [4.18, 1.67, 18.56], [0.4, 8.46, 18.6], [4.12, 6.69, 18.6], [7.35, 0.0, 19.2], [3.63, 5.05, 19.2], [1.5, 0.83, 19.47], [5.22, 4.22, 19.47], [5.44, 9.36, 19.56], [1.72, 5.79, 19.56], [6.44, 6.77, 20.35], [2.72, 8.38, 20.35], [6.44, 1.47, 20.35], [2.72, 3.58, 20.35], [3.72, 5.79, 21.14], [0.0, 9.36, 21.14], [0.22, 4.22, 21.23], [3.94, 0.83, 21.23], [1.81, 5.05, 21.5], [5.53, 0.0, 21.5], [1.33, 6.69, 22.1], [5.04, 8.46, 22.1], [1.27, 1.67, 22.14], [4.99, 3.38, 22.14], [2.45, 4.24, 22.99], [6.17, 0.82, 22.98], [6.09, 5.84, 23.16], [2.44, 9.27, 23.11], [7.31, 8.47, 24.0], [3.59, 6.71, 24.03], [7.2, 3.43, 24.1], [3.56, 1.64, 24.03], [6.75, 5.1, 24.67], [3.03, 10.1, 24.6], [0.95, 5.86, 24.91], [4.63, 9.28, 24.88], [4.83, 4.33, 25.14], [1.16, 0.73, 24.91], [5.9, 1.77, 25.8], [2.19, 3.3, 25.76], [5.89, 6.58, 25.78], [2.14, 8.63, 25.79], [3.12, 0.72, 26.57], [6.86, 4.38, 26.61], [7.08, 9.33, 26.61], [3.45, 5.93, 26.82], [1.26, 0.05, 26.96], [5.04, 5.05, 27.08], [0.68, 1.68, 27.36], [4.43, 3.52, 27.79], [0.86, 6.68, 27.52], [4.54, 8.52, 27.42], [1.65, 9.28, 28.49], [5.74, 6.05, 28.43], [1.02, 9.1, 46.53], [3.51, 7.41, 46.94], [4.73, 9.11, 45.0], [2.25, 0.69, 44.73], [1.01, 9.11, 42.6], [3.49, 7.41, 42.68], [4.73, 9.1, 40.59], [2.25, 0.68, 40.59], [1.01, 9.1, 38.47], [3.49, 7.42, 38.47], [4.73, 9.1, 36.36], [2.25, 0.68, 36.36], [1.05, 9.12, 34.25], [3.49, 7.4, 34.32], [4.67, 9.19, 32.13], [2.22, 0.75, 32.23], [1.18, 9.31, 30.29], [3.34, 7.3, 30.42], [3.5, 2.37, 46.53], [5.99, 0.68, 46.94], [7.21, 2.38, 45.0], [4.73, 4.06, 44.73], [3.49, 2.37, 42.6], [5.97, 0.68, 42.68], [7.21, 2.37, 40.59], [4.73, 4.05, 40.59], [3.49, 2.37, 38.47], [5.97, 0.68, 38.47], [7.21, 2.37, 36.36], [4.73, 4.05, 36.36], [3.51, 2.35, 34.3], [5.97, 0.67, 34.23], [7.25, 2.36, 31.94], [4.81, 3.96, 32.08], [3.9, 2.81, 29.47], [5.79, 0.64, 29.87], [5.98, 5.73, 46.53], [1.03, 4.05, 46.94], [2.26, 5.74, 45.0], [7.21, 7.42, 44.73], [5.97, 5.74, 42.6], [1.01, 4.05, 42.68], [2.25, 5.73, 40.59], [7.21, 7.42, 40.59], [5.97, 5.73, 38.47], [1.01, 4.05, 38.47], [2.25, 5.73, 36.36], [7.21, 7.42, 36.36], [5.94, 5.76, 34.25], [0.99, 4.06, 34.23], [2.13, 5.46, 32.07], [7.17, 7.45, 32.02], [5.72, 5.85, 30.29], [1.19, 3.95, 29.84]], "largest_force_eV_per_A": 0.06}, "notes_on_the_results": {"warnings": ["Ba₃W₂O₉'s bare levels, and so the dipole, are those of its partly filled plane, and may be far from a real surface's. So may the line-up, where the crystals hardly bond."]}, "run_times": ["structure search with the learned potential PET-MAD and D3 (166 atoms): 423 s on 16 vCPUs (AMD EPYC).", "r²SCAN+rVV10 potentials and edges of a bulk crystal in our DFT code, 2 runs (2 to 28 atoms): 4 to 11 s each on 16 vCPUs (AMD EPYC, Intel Xeon).", "HSE06 band edges of a bulk crystal in our DFT code (28 atoms): 9 s on 60 vCPUs (AMD EPYC).", "HSE06 band edges of a bulk crystal in our DFT code (2 atoms): 6 s on 16 vCPUs (AMD EPYC).", "r²SCAN+rVV10 relaxation of a slab in our DFT code, 3 runs (54 to 166 atoms): 28 to 448 s each on 16 vCPUs (AMD EPYC).", "r²SCAN+rVV10 single point of a slab in our DFT code, 3 runs (54 to 166 atoms): 17 to 226 s each on 16 vCPUs (AMD EPYC, Intel Xeon)."]}